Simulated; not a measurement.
{"material": "amorphous As₅₀Ga₅Se₂₃.₄S₂₁.₆", "family": "chalcogenide glasses", "design": {"Ge": 0, "As": 50, "Sb": 0, "Si": 0, "Ga": 5, "chalcogens": {"Se": 52, "S": 48}}, "nominal_atomic_percent": {"As": 50, "Ga": 5, "Se": 23.4, "S": 21.6}, "method": "One small cell of this glass, which a learned potential quenched from the melt. r²SCAN-D3 in the DFT code relaxed the atoms without spin, in a cell whose volume the potential had set, and HSE06 was run on the result. A gap lies between a cell's highest filled and lowest empty levels at Γ. The gap without tail states leaves about four orbitals per hundred atoms out of each band. The formation energy is from the elements' crystals, with no correction. The quench is many orders of magnitude faster than any real melt's, and the glass has no hydrogen or pores, so a deposited film may be denser or lighter. This composition may crystallise or unmix when it is really melted. In tests r²SCAN-D3 lowered the potential's resting cells by 20 to 75 meV/atom, so the potential's structures are approximate.", "check_against_measurements": "None of these values has been checked against measurements.", "atoms_in_the_cell": {"As": 40, "Ga": 4, "S": 17, "Se": 19}, "shows_crystalline_order": false, "formation_energy_ev_per_atom": -0.078, "r2scan_gap_ev": 0.763, "r2scan_gap_without_tail_states_ev": 1.66, "hse06_gap_ev": 1.187, "hse06_gap_without_tail_states_ev": 2.142, "relaxation": {"converged": true, "steps": 9, "energy_change_ev": -1.398, "largest_force_left_ev_per_angstrom": 0.055}, "structure_from_the_learned_potential": {"cubic_cell_side_angstrom": 13.025, "positions_angstrom": {"As": [[8.815, 11.635, 12.493], [8.09, 11.408, 4.602], [12.756, 9.668, 11.886], [7.762, 9.344, 12.271], [7.083, 6.411, 1.509], [9.362, 6.402, 2.586], [1.858, 4.911, 2.507], [5.684, 0.438, 12.159], [0.852, 0.651, 6.891], [10.778, 5.154, 5.56], [5.322, 6.901, 10.779], [3.361, 9.485, 9.081], [10.633, 6.438, 8.773], [4.444, 1.445, 10.184], [0.951, 4.303, 5.765], [9.383, 8.507, 6.008], [11.448, 10.478, 8.514], [6.98, 8.917, 1.587], [12.109, 9.796, 2.115], [4.177, 1.701, 6.051], [4.297, 10.579, 5.96], [9.517, 8.815, 2.051], [8.905, 1.217, 2.142], [12.057, 6.929, 6.793], [12.685, 6.134, 2.71], [2.264, 11.2, 4.623], [7.828, 4.06, 7.97], [0.093, 8.39, 3.909], [5.76, 8.938, 9.39], [0.086, 12.012, 9.574], [2.683, 2.532, 12.856], [3.475, 12.552, 2.892], [1.398, 6.01, 12.312], [7.55, 4.018, 10.502], [9.959, 3.619, 0.264], [3.388, 8.43, 6.82], [10.285, 4.168, 7.772], [8.696, 6.353, 4.99], [5.629, 7.458, 7.383], [3.198, 1.877, 3.704]], "Ga": [[8.007, 1.31, 5.879], [11.586, 12.178, 5.114], [6.213, 3.719, 4.071], [2.561, 11.914, 12.566]], "S": [[11.224, 11.69, 2.916], [6.445, 12.864, 5.05], [12.2, 11.91, 11.627], [5.205, 3.654, 6.122], [4.787, 11.451, 12.426], [7.52, 6.238, 11.008], [12.632, 1.194, 5.146], [4.998, 2.494, 2.549], [9.488, 12.439, 6.155], [7.815, 1.835, 8.071], [0.735, 5.648, 7.561], [1.952, 9.715, 12.101], [8.386, 3.057, 4.491], [7.393, 9.573, 5.797], [9.737, 8.397, 12.835], [7.901, 2.894, 0.917], [8.871, 7.662, 8.064]], "Se": [[12.679, 10.509, 6.467], [9.846, 3.438, 10.874], [4.714, 5.711, 8.781], [3.795, 11.637, 8.075], [12.467, 6.886, 0.463], [4.177, 3.575, 11.293], [2.192, 0.854, 11.021], [12.814, 8.803, 9.579], [10.836, 1.402, 0.701], [2.308, 9.163, 3.318], [12.257, 1.025, 8.666], [2.248, 2.725, 7.298], [7.551, 12.782, 10.792], [7.593, 12.298, 1.433], [1.528, 12.698, 1.536], [5.765, 6.044, 3.445], [3.038, 6.363, 1.019], [2.676, 5.569, 4.669], [0.614, 3.734, 12.598]]}}, "structure_relaxed_by_dft": {"cubic_cell_side_angstrom": 13.025, "positions_angstrom": {"As": [[8.778, 11.532, 12.598], [8.199, 11.459, 4.627], [12.645, 9.811, 11.947], [7.569, 9.313, 12.516], [7.081, 6.477, 1.665], [9.4, 6.177, 2.692], [1.632, 4.838, 2.654], [5.743, 0.261, 12.0], [0.786, 0.692, 6.989], [10.881, 5.277, 5.622], [5.385, 6.878, 10.714], [3.408, 9.553, 9.128], [10.554, 6.455, 8.883], [4.526, 1.373, 10.05], [0.89, 4.345, 5.909], [9.495, 8.675, 5.95], [11.321, 10.625, 8.536], [7.243, 9.012, 1.936], [11.972, 9.79, 2.136], [4.077, 1.701, 6.009], [4.271, 10.529, 5.928], [9.685, 8.48, 1.895], [8.656, 1.295, 2.143], [12.106, 6.994, 7.02], [12.674, 6.358, 2.558], [2.278, 11.242, 4.585], [7.844, 4.082, 7.912], [0.145, 8.416, 3.876], [5.813, 8.841, 9.229], [0.011, 12.096, 9.485], [2.784, 2.264, 12.866], [3.551, 12.538, 2.87], [1.59, 5.698, 12.312], [7.608, 4.015, 10.406], [9.892, 3.611, 0.307], [3.179, 8.498, 6.861], [10.291, 4.245, 7.801], [8.783, 6.484, 5.063], [5.366, 7.33, 7.266], [3.211, 1.874, 3.627]], "Ga": [[7.92, 1.448, 5.809], [11.637, 12.269, 5.148], [6.171, 3.835, 4.083], [2.676, 11.639, 12.523]], "S": [[11.284, 11.715, 2.958], [6.511, 12.93, 4.835], [12.331, 12.069, 11.63], [5.173, 3.601, 6.115], [4.829, 11.21, 12.011], [7.615, 6.276, 10.697], [12.773, 1.234, 5.088], [5.09, 2.508, 2.578], [9.547, 12.638, 6.09], [7.71, 1.828, 7.993], [0.684, 5.548, 7.783], [1.82, 9.566, 12.287], [8.357, 3.26, 4.533], [7.463, 9.709, 5.903], [9.54, 8.113, 12.705], [7.764, 2.978, 0.852], [8.983, 7.894, 8.038]], "Se": [[12.735, 10.657, 6.548], [9.89, 3.486, 10.908], [4.445, 5.703, 8.828], [3.871, 11.672, 8.036], [12.582, 6.726, 0.187], [4.288, 3.448, 11.303], [2.359, 0.679, 10.999], [12.698, 8.962, 9.596], [10.717, 1.413, 0.897], [2.309, 9.258, 3.213], [12.17, 1.175, 8.683], [2.233, 2.73, 7.296], [7.709, 12.721, 10.776], [7.477, 12.268, 1.408], [1.669, 12.722, 1.382], [5.747, 6.179, 3.603], [3.126, 5.915, 1.107], [2.438, 5.751, 4.749], [0.687, 3.471, 12.682]]}}, "run_times": ["a learned potential's quench at 0.5 K/ps in LAMMPS, 4 melts to a run, 4 runs (400 to 401 atoms): 10,432 to 10,639 s each on 4 vCPUs (AMD EPYC).", "a learned potential's quench of 6 small cells in LAMMPS (80 atoms): 323 s on 4 vCPUs (AMD EPYC).", "r²SCAN-D3 relaxation, 6 runs (79 to 80 atoms): 113 to 372 s each on 16 vCPUs (AMD EPYC, Intel Xeon).", "r²SCAN-D3 single point, 6 runs (79 to 80 atoms): 8 to 22 s each on 16 vCPUs (AMD EPYC).", "HSE06 single point, 6 runs (79 to 80 atoms): 31 to 44 s each on 16 vCPUs (AMD EPYC)."]}